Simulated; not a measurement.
{"material": "Fm-3m LaSe(100) on P4₂/mnm Bi₂MgO₆(100)", "family": "metals on semiconductors and insulators", "design": {"substrate": "Bi2MgO6", "film": "LaSe", "fit": 1}, "method": "One abrupt interface between two stoichiometric slabs in vacuum, at 0 K, with the film strained to the substrate. Indices are on the axes of each space group's standard setting. Each crystal was relaxed beforehand in r²SCAN+rVV10 in VASP. The learned potential PET-MAD ranked its faces and endings, and with D3 chose the arrangement, and but for magnetic metals and some other magnets set the film's thinning and inner displacements and each slab's far face, which DFT holds as they are. r²SCAN+rVV10 in our DFT code (PAW, 480 eV, dipole correction) relaxed up to 6 Å on each side of the interface, and the same atoms of each slab alone, for up to three pairs of endings. The values are those of the pair with the highest work of separation less the cost of its two cuts, which is the potential's less what the bare slabs gain in DFT. Band edges are those of the unstrained bulk crystals in HSE06, plus any spin–orbit shift from r²SCAN in VASP, lined up by the atoms' potentials in each slab's middle, and followed to the interface along any field there.", "check_against_measurements": {"summary": "The barriers were compared with published measurements on 249 pairs, whatever face was measured and with a pair's two barriers related by its measured gap, and were 0.45 eV off for electrons and 0.53 for holes (root mean square), with the largest misses on wide gaps. Their differences between two substrates under one metal beat predicting none, though for electrons only narrowly without the gaps of over 5 eV, but those between two metals on one substrate didn't: they were 0.44 eV off against 0.38, though 70% of those measured at 0.2 eV or more had the right sign. The works were compared with those of 62 pairs, mostly from liquid drops on ceramics or glass and then raised by 28% (the median by which the solid metals' calculated surface energies exceed their liquids' measured surface tensions), and were 0.76 J/m² too high on average, most of all on nitrides, SiC and diamond, and their differences were worse than predicting none (1.04 against 0.54 J/m²). The dipole is unchecked. Where two metals' barriers were calculated to differ by 0.65 eV or more, the measured difference was typically a third of that, so a ranking of metals is the calculation's, and may not hold in real contacts. The 25 electron barriers that were calculated at 0.6 eV or less, with 1.5 eV or more for holes, were 0.5 eV too low on average. About a fifth of the library was added after this comparison: most of its magnets, ordered alloys and semimetals, every crystal of over 24 atoms, and those with Pr, Nd or a noble gas. Eleven electron barriers with those metals, seven of them Cr's, were then 0.77 eV off, or 0.43 without Cr on BN, which was 2.2 eV too low. Three more were stopped unfinished.", "properties": {"electron barrier": {"bar": "missed, with an error in a change of substrate of 0.63 eV, against a bar of 0.40 and 1.31 for predicting no change", "least_change_taken_as_resolved": "0.65 eV"}, "hole barrier": {"bar": "missed, with an error in a change of substrate of 0.80 eV, against a bar of 0.40 and 1.71 for predicting no change", "least_change_taken_as_resolved": "0.8 eV"}}, "failed": {"a barrier's change between two metals on one substrate": "an error of 0.44 eV, against a bar of 0.40 and 0.38 for predicting no change", "work of separation": "an error in a change of 1.04 J/m², against a bar of 0.45 and 0.54 for predicting no change"}}, "known_limit": "Against measurements of liquid metals on crystals with a gap, this method's works of separation did worse than predicting no change. They are those of ideal, clean faces, and can be many times the measured ones, above all on diamond, SiC and nitrides.", "warnings": ["Spin–orbit coupling may close or invert Bi₂MgO₆'s gap, which these edges don't allow for, so they may be out by a few tenths of an eV.", "Nothing tests how far the two crystals would react in time, or whether this interface could be grown. Other faces, endings or oxygen contents can give very different values."], "caution": "Some of these results are doubtful; see the notes after them.", "substrate": {"formula": "Bi2MgO6", "space_group": "P4_2/mnm", "lattice_lengths_A": [4.826, 4.826, 9.764], "face": "(100)", "cells_in_the_ending": 1, "outer_planes_before_relaxing": "O, O₂ at 0.5 Å, Bi₂Mg at 1.5 Å, O₃ at 2.4 Å (the cut goes through a plane of O₃, and leaves it partly filled, with O)", "on_the_relaxed_bare_face": "each element's outermost atom lies at a depth of 0.0 Å for O, 1.8 Å for Bi and 2.3 Å for Mg", "hse06_gap_eV": 1.07, "r2scan_rvv10_gap_without_spin_orbit_coupling_eV": 0.1, "spin_orbit_coupling_included": true, "bare_ionisation_energy_eV": 7.8, "bare_electron_affinity_eV": 6.73}, "film": {"formula": "LaSe", "space_group": "Fm-3m", "lattice_lengths_A": [6.083, 6.083, 6.083], "face": "(100)", "cells_in_the_ending": 1, "outer_planes_before_relaxing": "LaSe, LaSe at 3.0 Å", "on_the_relaxed_bare_face": "each element's outermost atom lies at a depth of 0.0 Å for Se and 0.3 Å for La", "note": "The lattice lengths are the unstrained crystal's, and the bare levels the strained film's.", "bare_work_function_eV": 2.28}, "fit": "5 cells of LaSe(100) on 2 of Bi₂MgO₆(100), with [031] along [010], in 94.2 Å² and 220 atoms; the film is strained by +1.5% and +0.4% in the plane and −0.1% along its normal", "values": {"electron_barrier_eV": -1.02, "hole_barrier_eV": 2.08, "work_of_separation_J_per_m2": 4.32, "shortest_distance_across_A": 2.01, "interface_dipole_eV": -3.43}, "standard_errors": {"work_of_separation_J_per_m2": 0.02, "electron_barrier_eV": 1.02, "hole_barrier_eV": 1.02, "interface_dipole_eV": 1.16, "shortest_distance_across_A": 0.05}, "definitions": {"electron_barrier_eV": "The substrate's conduction edge less the Fermi level.", "hole_barrier_eV": "The Fermi level less the substrate's valence edge.", "work_of_separation_J_per_m2": "The energy to part the interface into two relaxed slabs, with the film still strained.", "shortest_distance_across_A": "The shortest distance between an atom of the substrate and one of the film.", "interface_dipole_eV": "How far joining raises the film's levels against the substrate's, from where a common vacuum level puts them.", "standard_errors": "Rough allowances for tied endings, a field in a slab, charge in r²SCAN's bands or a semimetal's gap on the k-mesh. They aren't statistical, and leave out the method's own error."}, "search": ["the learned potential PET-MAD, with D3's dispersion, relaxed 30 placings of 2 pairs of endings, and has a work of separation of 4.39 J/m² for this one", "Bi₂MgO₆ ends, before relaxing and in one cell of its face, in O, O₂ at 0.5 Å, Bi₂Mg at 1.5 Å, O₃ at 2.4 Å (the cut goes through a plane of O₃, and leaves it partly filled, with O)", "LaSe ends, before relaxing and in one cell of its face, in LaSe, LaSe at 3.0 Å"], "other_endings": ["in the same DFT with Bi₂MgO₆ ending in O₃, Bi₂Mg at 1.0 Å, O₃ at 1.9 Å, O₃ at 2.4 Å, which ranks 0.03 J/m² behind: electron barrier −1.04 eV, hole barrier 2.11 eV, dipole −4.56 eV and work of separation 4.36 J/m², with a bare ionisation energy of 8.95 eV for Bi₂MgO₆ and La–O nearest across (its joined cell's furthest atom, of O, moved 2.51 Å; less sure, for charge in r²SCAN's own bands, a negative barrier, a rearranged joined cell and the start of a reaction or of mixing)", "another pair of endings ties with the first, in this ranking or in the potential's alone, so its values could have come first"], "bonding": "shortest distance across 2.01 Å (La–O, the film's atom first); contacts within 1.17 times their covalent radii and 0.7 Å of both atoms' shortest: La–O 11.7 per nm² at 2.01–2.40 Å", "structure": {"cell_A": [[9.652, 0.0, 0.0], [0.0, 9.764, 0.0], [0.0, 0.0, 50.4]], "symbols": "O O O Bi Bi Mg O O O O O O Bi Bi Mg O O O O O O Bi Bi Mg O O O O O O Bi Bi Mg O O O O O O Bi Bi Mg O O O O O O Bi Bi Mg O O O O O O Bi Bi Mg O O O O O O Bi Bi Mg O O O O O O Bi Bi Mg O O O O O O Bi Bi Mg O O O O O O Bi Bi Mg O O O O O O Bi Bi Mg O O O O O O Bi Bi Mg O O O O O O Bi Bi Mg O O O O O O Bi Bi Mg O O O O O O Bi Bi Mg O O O O O O Bi Bi Mg O O O O O O Bi Bi Mg O O O O O O Bi Bi Mg O O O O O O Bi Bi Mg O O O La Se La Se La Se La Se La Se La Se La Se La Se La Se La Se La Se La Se La Se La Se La Se La Se La Se La Se La Se La Se", "substrate_atoms": 180, "positions_from_the_learned_potential_A": [[0.42, 8.37, 6.67], [4.3, 9.17, 7.03], [2.98, 6.19, 7.23], [2.46, 1.63, 8.22], [2.43, 7.95, 8.09], [2.33, 4.99, 8.62], [1.44, 3.27, 9.01], [1.4, 6.55, 9.27], [1.54, 9.76, 9.09], [3.93, 4.83, 9.72], [3.86, 8.11, 9.69], [3.96, 1.64, 9.66], [9.61, 6.55, 10.73], [0.04, 3.24, 10.71], [0.01, 9.74, 10.61], [0.98, 1.6, 11.53], [0.89, 8.17, 11.64], [1.0, 4.88, 11.58], [3.35, 0.0, 12.11], [3.3, 6.48, 12.16], [3.34, 3.26, 12.13], [2.41, 1.63, 13.1], [2.41, 8.14, 13.1], [2.41, 4.88, 13.1], [1.49, 3.27, 14.03], [1.49, 6.49, 14.03], [1.46, 0.0, 14.06], [3.87, 4.88, 14.56], [3.9, 8.15, 14.59], [3.9, 1.61, 14.59], [0.0, 6.51, 15.52], [0.0, 3.25, 15.52], [0.0, 0.0, 15.52], [0.93, 1.61, 16.44], [0.93, 8.15, 16.44], [0.95, 4.88, 16.47], [3.37, 0.0, 16.98], [3.34, 6.49, 17.0], [3.34, 3.27, 17.0], [2.41, 1.63, 17.93], [2.41, 8.14, 17.93], [2.41, 4.88, 17.93], [1.49, 3.27, 18.86], [1.49, 6.49, 18.86], [1.46, 0.0, 18.88], [3.87, 4.88, 19.39], [3.9, 8.15, 19.42], [3.9, 1.61, 19.42], [0.0, 6.51, 20.34], [0.0, 3.25, 20.34], [0.0, 0.0, 20.34], [0.93, 1.61, 21.27], [0.93, 8.15, 21.27], [0.95, 4.88, 21.3], [3.37, 0.0, 21.8], [3.34, 6.49, 21.83], [3.34, 3.27, 21.83], [2.41, 1.63, 22.76], [2.41, 8.14, 22.76], [2.41, 4.88, 22.76], [1.49, 3.27, 23.68], [1.49, 6.49, 23.68], [1.46, 0.0, 23.71], [3.87, 4.88, 24.21], [3.9, 8.15, 24.24], [3.9, 1.61, 24.24], [0.0, 6.51, 25.17], [0.0, 3.25, 25.17], [0.0, 0.0, 25.17], [0.93, 1.59, 26.1], [0.91, 8.16, 26.13], [0.95, 4.89, 26.13], [3.42, 9.74, 26.76], [3.41, 6.5, 26.74], [3.42, 3.27, 26.73], [2.39, 1.64, 27.55], [2.37, 8.1, 27.59], [2.45, 4.89, 27.59], [1.46, 3.29, 28.41], [1.42, 6.48, 28.49], [1.42, 0.0, 28.61], [3.84, 4.93, 29.38], [3.7, 8.11, 29.25], [3.68, 1.64, 29.21], [0.0, 6.53, 30.1], [0.02, 3.24, 29.96], [9.48, 9.76, 29.79], [0.02, 9.75, 31.78], [2.26, 3.37, 32.24], [5.18, 4.87, 32.02], [5.24, 8.37, 6.67], [9.12, 9.17, 7.03], [7.81, 6.19, 7.23], [7.28, 1.63, 8.22], [7.26, 7.95, 8.09], [7.15, 4.99, 8.62], [6.26, 3.27, 9.01], [6.23, 6.55, 9.27], [6.37, 9.76, 9.09], [8.75, 4.83, 9.72], [8.69, 8.11, 9.69], [8.79, 1.64, 9.66], [4.79, 6.55, 10.73], [4.86, 3.24, 10.71], [4.83, 9.74, 10.61], [5.8, 1.6, 11.53], [5.72, 8.17, 11.64], [5.82, 4.88, 11.58], [8.18, 0.0, 12.11], [8.13, 6.48, 12.16], [8.16, 3.26, 12.13], [7.24, 1.63, 13.1], [7.24, 8.14, 13.1], [7.24, 4.88, 13.1], [6.31, 3.27, 14.03], [6.31, 6.49, 14.03], [6.28, 0.0, 14.06], [8.7, 4.88, 14.56], [8.73, 8.15, 14.59], [8.73, 1.61, 14.59], [4.83, 6.51, 15.52], [4.83, 3.25, 15.52], [4.83, 0.0, 15.52], [5.75, 1.61, 16.44], [5.75, 8.15, 16.44], [5.78, 4.88, 16.47], [8.19, 0.0, 16.98], [8.17, 6.49, 17.0], [8.17, 3.27, 17.0], [7.24, 1.63, 17.93], [7.24, 8.14, 17.93], [7.24, 4.88, 17.93], [6.31, 3.27, 18.86], [6.31, 6.49, 18.86], [6.28, 0.0, 18.88], [8.7, 4.88, 19.39], [8.73, 8.15, 19.42], [8.73, 1.61, 19.42], [4.83, 6.51, 20.34], [4.83, 3.25, 20.34], [4.83, 0.0, 20.34], [5.75, 1.61, 21.27], [5.75, 8.15, 21.27], [5.78, 4.88, 21.3], [8.19, 0.0, 21.8], [8.17, 6.49, 21.83], [8.17, 3.27, 21.83], [7.24, 1.63, 22.76], [7.24, 8.14, 22.76], [7.24, 4.88, 22.76], [6.31, 3.27, 23.68], [6.31, 6.49, 23.68], [6.28, 0.0, 23.71], [8.7, 4.88, 24.21], [8.73, 8.15, 24.24], [8.73, 1.61, 24.24], [4.83, 6.51, 25.17], [4.83, 3.25, 25.17], [4.83, 0.0, 25.17], [5.75, 1.6, 26.14], [5.76, 8.16, 26.12], [5.78, 4.88, 26.15], [8.26, 0.01, 26.77], [8.22, 6.48, 26.74], [8.22, 3.27, 26.76], [7.2, 1.66, 27.6], [7.24, 8.12, 27.57], [7.22, 4.87, 27.61], [6.27, 3.26, 28.61], [6.28, 6.5, 28.53], [6.29, 9.74, 28.61], [8.57, 4.92, 29.3], [8.58, 8.1, 29.29], [8.57, 1.63, 29.23], [4.93, 6.61, 30.11], [4.79, 3.18, 30.14], [4.63, 0.01, 29.67], [5.03, 0.07, 31.58], [8.13, 6.57, 32.07], [8.55, 3.15, 32.21], [0.25, 5.02, 43.44], [1.22, 2.09, 43.73], [1.22, 2.09, 40.59], [0.25, 5.02, 40.55], [0.26, 5.02, 37.34], [1.21, 2.07, 37.54], [0.62, 1.98, 32.98], [0.41, 5.23, 34.6], [2.18, 8.93, 43.44], [3.15, 6.0, 43.73], [3.15, 6.0, 40.59], [2.18, 8.93, 40.55], [2.16, 8.91, 37.22], [3.16, 6.0, 37.56], [3.24, 5.01, 33.12], [2.16, 9.01, 34.41], [6.04, 6.97, 43.44], [7.01, 4.04, 43.73], [7.01, 4.04, 40.59], [6.04, 6.97, 40.55], [6.05, 6.97, 37.35], [7.03, 4.07, 37.57], [7.24, 4.7, 33.05], [5.98, 7.19, 34.58], [7.97, 1.11, 43.44], [8.94, 7.95, 43.73], [8.94, 7.95, 40.59], [7.97, 1.11, 40.55], [7.94, 1.13, 37.4], [8.94, 7.96, 37.57], [8.97, 8.2, 33.25], [7.82, 0.96, 34.63], [4.11, 3.07, 43.44], [5.08, 0.14, 43.73], [5.08, 0.14, 40.59], [4.11, 3.07, 40.55], [4.1, 3.07, 37.45], [5.04, 0.12, 37.57], [5.0, 0.14, 33.59], [4.53, 2.95, 34.73]], "relaxed_positions_A": [[0.42, 8.37, 6.67], [4.3, 9.17, 7.03], [2.98, 6.19, 7.23], [2.46, 1.63, 8.22], [2.43, 7.95, 8.09], [2.33, 4.99, 8.62], [1.44, 3.27, 9.01], [1.4, 6.55, 9.27], [1.54, 9.76, 9.09], [3.93, 4.83, 9.72], [3.86, 8.11, 9.69], [3.96, 1.64, 9.66], [9.61, 6.55, 10.73], [0.04, 3.24, 10.71], [0.01, 9.74, 10.61], [0.98, 1.6, 11.53], [0.89, 8.17, 11.64], [1.0, 4.88, 11.58], [3.35, 0.0, 12.11], [3.3, 6.48, 12.16], [3.34, 3.26, 12.13], [2.41, 1.63, 13.1], [2.41, 8.14, 13.1], [2.41, 4.88, 13.1], [1.49, 3.27, 14.03], [1.49, 6.49, 14.03], [1.46, 0.0, 14.06], [3.87, 4.88, 14.56], [3.9, 8.15, 14.59], [3.9, 1.61, 14.59], [0.0, 6.51, 15.52], [0.0, 3.25, 15.52], [0.0, 0.0, 15.52], [0.93, 1.61, 16.44], [0.93, 8.15, 16.44], [0.95, 4.88, 16.47], [3.37, 0.0, 16.98], [3.34, 6.49, 17.0], [3.34, 3.27, 17.0], [2.41, 1.63, 17.93], [2.41, 8.14, 17.93], [2.41, 4.88, 17.93], [1.49, 3.27, 18.86], [1.49, 6.49, 18.86], [1.46, 0.0, 18.88], [3.87, 4.88, 19.39], [3.9, 8.15, 19.42], [3.9, 1.61, 19.42], [0.0, 6.51, 20.34], [0.0, 3.25, 20.34], [0.0, 0.0, 20.34], [0.93, 1.61, 21.27], [0.93, 8.15, 21.27], [0.95, 4.88, 21.3], [3.37, 0.0, 21.8], [3.34, 6.49, 21.83], [3.34, 3.27, 21.83], [2.41, 1.63, 22.76], [2.41, 8.14, 22.76], [2.41, 4.88, 22.76], [1.49, 3.27, 23.68], [1.49, 6.49, 23.68], [1.46, 0.0, 23.71], [3.87, 4.88, 24.21], [3.9, 8.15, 24.24], [3.9, 1.61, 24.24], [0.0, 6.51, 25.17], [0.0, 3.25, 25.17], [0.0, 0.0, 25.17], [0.93, 1.59, 26.09], [0.92, 8.17, 26.12], [0.96, 4.88, 26.12], [3.42, 9.74, 26.75], [3.41, 6.5, 26.73], [3.42, 3.27, 26.71], [2.39, 1.64, 27.54], [2.37, 8.1, 27.6], [2.45, 4.89, 27.58], [1.47, 3.29, 28.4], [1.43, 6.47, 28.49], [1.42, 0.01, 28.62], [3.86, 4.93, 29.39], [3.7, 8.1, 29.24], [3.7, 1.64, 29.17], [0.01, 6.53, 30.11], [0.04, 3.23, 29.97], [9.48, 9.76, 29.82], [0.02, 9.73, 31.81], [2.23, 3.35, 32.21], [5.16, 4.9, 31.97], [5.24, 8.37, 6.67], [9.12, 9.17, 7.03], [7.81, 6.19, 7.23], [7.28, 1.63, 8.22], [7.26, 7.95, 8.09], [7.15, 4.99, 8.62], [6.26, 3.27, 9.01], [6.23, 6.55, 9.27], [6.37, 9.76, 9.09], [8.75, 4.83, 9.72], [8.69, 8.11, 9.69], [8.79, 1.64, 9.66], [4.79, 6.55, 10.73], [4.86, 3.24, 10.71], [4.83, 9.74, 10.61], [5.8, 1.6, 11.53], [5.72, 8.17, 11.64], [5.82, 4.88, 11.58], [8.18, 0.0, 12.11], [8.13, 6.48, 12.16], [8.16, 3.26, 12.13], [7.24, 1.63, 13.1], [7.24, 8.14, 13.1], [7.24, 4.88, 13.1], [6.31, 3.27, 14.03], [6.31, 6.49, 14.03], [6.28, 0.0, 14.06], [8.7, 4.88, 14.56], [8.73, 8.15, 14.59], [8.73, 1.61, 14.59], [4.83, 6.51, 15.52], [4.83, 3.25, 15.52], [4.83, 0.0, 15.52], [5.75, 1.61, 16.44], [5.75, 8.15, 16.44], [5.78, 4.88, 16.47], [8.19, 0.0, 16.98], [8.17, 6.49, 17.0], [8.17, 3.27, 17.0], [7.24, 1.63, 17.93], [7.24, 8.14, 17.93], [7.24, 4.88, 17.93], [6.31, 3.27, 18.86], [6.31, 6.49, 18.86], [6.28, 0.0, 18.88], [8.7, 4.88, 19.39], [8.73, 8.15, 19.42], [8.73, 1.61, 19.42], [4.83, 6.51, 20.34], [4.83, 3.25, 20.34], [4.83, 0.0, 20.34], [5.75, 1.61, 21.27], [5.75, 8.15, 21.27], [5.78, 4.88, 21.3], [8.19, 0.0, 21.8], [8.17, 6.49, 21.83], [8.17, 3.27, 21.83], [7.24, 1.63, 22.76], [7.24, 8.14, 22.76], [7.24, 4.88, 22.76], [6.31, 3.27, 23.68], [6.31, 6.49, 23.68], [6.28, 0.0, 23.71], [8.7, 4.88, 24.21], [8.73, 8.15, 24.24], [8.73, 1.61, 24.24], [4.83, 6.51, 25.17], [4.83, 3.25, 25.17], [4.83, 0.0, 25.17], [5.75, 1.6, 26.14], [5.77, 8.16, 26.12], [5.79, 4.88, 26.14], [8.26, 0.01, 26.77], [8.23, 6.48, 26.74], [8.23, 3.27, 26.77], [7.2, 1.65, 27.61], [7.25, 8.12, 27.57], [7.23, 4.87, 27.61], [6.29, 3.28, 28.63], [6.31, 6.48, 28.54], [6.29, 9.73, 28.63], [8.6, 4.91, 29.32], [8.6, 8.1, 29.28], [8.59, 1.63, 29.24], [4.96, 6.61, 30.11], [4.8, 3.18, 30.15], [4.61, 0.0, 29.68], [4.98, 0.08, 31.58], [8.12, 6.57, 32.02], [8.56, 3.15, 32.17], [0.25, 5.04, 43.42], [1.22, 2.11, 43.71], [1.22, 2.11, 40.57], [0.25, 5.04, 40.53], [0.27, 5.04, 37.35], [1.21, 2.11, 37.51], [0.6, 1.96, 33.02], [0.37, 5.22, 34.56], [2.18, 8.95, 43.42], [3.15, 6.02, 43.71], [3.15, 6.02, 40.57], [2.18, 8.95, 40.53], [2.17, 8.94, 37.28], [3.15, 6.02, 37.53], [3.21, 4.98, 33.12], [2.12, 9.03, 34.45], [6.04, 6.99, 43.42], [7.01, 4.06, 43.71], [7.01, 4.06, 40.57], [6.04, 6.99, 40.53], [6.04, 7.0, 37.35], [7.04, 4.08, 37.56], [7.23, 4.69, 33.01], [5.94, 7.16, 34.55], [7.97, 1.14, 43.42], [8.94, 7.97, 43.71], [8.94, 7.97, 40.57], [7.97, 1.13, 40.53], [7.95, 1.14, 37.41], [8.94, 7.97, 37.53], [8.94, 8.17, 33.28], [7.8, 0.93, 34.64], [4.11, 3.09, 43.42], [5.08, 0.16, 43.71], [5.08, 0.16, 40.57], [4.11, 3.09, 40.53], [4.13, 3.09, 37.45], [5.05, 0.14, 37.54], [4.95, 0.15, 33.59], [4.64, 2.99, 34.72]], "largest_force_eV_per_A": 0.014}, "notes_on_the_results": {"warnings": ["Alone, the slab of Bi₂MgO₆ carries a field, by which its bare levels were moved 0.28 eV.", "Alone, the slab of Bi₂MgO₆ has states deep in its gap, as a face that isn't fully reconstructed does. Its bare levels, the dipole and the work may therefore be far from a real surface's, and so may the line-up where the crystals hardly bond.", "The Fermi level has reached r²SCAN's own conduction band, whose carriers hold it back, so the barriers are less sure. The edges are read just behind the relaxed atoms.", "A negative barrier's size isn't reliable, since the edges were corrected after the charge had settled, and the k-mesh misses the band's extremum. It means that there is little or no barrier, and that the other is about the gap.", "The joined cell has rearranged, moving an atom of O in Bi₂MgO₆ by 3.1 Å and an atom of La in LaSe by 1.7 Å, and another search could end elsewhere.", "The crystals have begun to react or mix, and the values include that. These atoms have lost at least half of their shortest bonds to their own crystal, and are bonded to the other: 3 O of Bi₂MgO₆ (from Bi to La).", "Alone, the slab of Bi₂MgO₆ has rearranged, moving an atom of O by 2.8 Å. Its bare levels are that slab's, and the work is measured against it."]}, "run_times": ["structure search with the learned potential PET-MAD and D3 (220 atoms): 839 s on 16 vCPUs (AMD EPYC).", "r²SCAN+rVV10 potentials and edges of a bulk crystal in our DFT code (18 atoms): 6 s on 16 vCPUs (AMD EPYC).", "HSE06 band edges of a bulk crystal in our DFT code (18 atoms): 12 s on 16 vCPUs (AMD EPYC).", "r²SCAN+rVV10 relaxation of a slab in our DFT code, 5 runs (40 to 220 atoms): 36 to 1,055 s each on 16 vCPUs (AMD EPYC, Intel Xeon).", "r²SCAN+rVV10 single point of a slab in our DFT code, 2 runs (220 atoms): 391 to 792 s each on 60 vCPUs (Intel Xeon).", "r²SCAN+rVV10 single point of a slab in our DFT code, 3 runs (40 to 180 atoms): 40 to 423 s each on 16 vCPUs (AMD EPYC, Intel Xeon)."]}